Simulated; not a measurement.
{"reaction": "BBr3 + SiH(CH3)3 → BHBr2 + SiBr(CH3)3", "what": "Exchange of ligands in the gas: Br on B changes places with H on the Si of SiH(CH3)3.", "about": "One reaction of two uncharged molecules in the gas. The first is a precursor for atomic layer or chemical vapour deposition, a fragment of one or the product of its earlier exchanges, and the other a co-reactant, etchant, by-product or radical that it may meet. Such reactions run where doses overlap, and are only analogues of those on a surface. The reaction was listed by rule, so the same pair may react faster in another way, and its molecules may never have been made. Each is taken as a monomer, though some, such as BH3 and many of Al's, dimerise. Formulas show which atoms are joined, and no multiple bonds.", "method": {"program": "PySCF 2.15.1, in Gaussian basis sets with density fitting. Elements beyond Kr have scalar-relativistic core potentials, and lighter ones no relativity.", "search": "The learned potential OrbMol-v2 searched each molecule's shapes, conformers and spins. It sought the path from random guesses with the bonds half made, and by drawing the free molecules together, and followed each saddle down on both sides. Isomers of one complex are taken to interconvert freely.", "structures": "The lowest few forms of each molecule and the lowest path's saddles were relaxed in ωB97X-D3(BJ), in def2-TZVP with def2-SVP on C and H. So were that path's intermediates, and the reactants' complex and the deepest one where the potential binds them by over 34 kJ/mol, in one whole spin. That functional also gave the harmonic vibrations (by finite differences), the dipoles, the Mayer bond orders and the Hirshfeld charges, whose free atoms are spherical, spin-restricted Hartree–Fock ones.", "energies": "Single points on those structures in def2-TZVPD, with no counterpoise correction. ωB97M-V is the main method, and each molecule has the spin that is lowest in it. Open shells are unrestricted, and so is a singlet saddle, pair's complex or molecule with a partly filled d shell, where ωB97X-D3(BJ) finds that lower. Those states were tested for stability only in that functional, from which the others start. The d⁰ molecules of Cr, Ru and Os were tested too, unless a doubt says otherwise, but are taken as open shells only where all four functionals prefer that by 8 kJ/mol or more, since exact exchange favours it. Other singlet molecules are restricted and untested. r²SCAN has no exact exchange, and usually puts barriers too low. Spin–orbit coupling is left out, but for the levels of free O, OH and halogen atoms, which are from separate first-order PBE0 runs in our DFT code.", "CCSD(T)": "On restricted Hartree–Fock orbitals with a frozen core, in def2-TZVPP, plus MP2's change on going to def2-QZVPP. It isn't extrapolated to a complete basis. Transition metals' outer s and p shells, and the d shells of Ga to Br and In to I, are correlated in these valence bases with no counterpoise correction, which overbinds their saddles and complexes (by up to 26 kJ/mol, or 39%, in a few tests in MP2).", "thermal_terms": "Ideal gases at 1 bar, of rigid rotors with unscaled harmonic vibrations, each in one conformer. The entropy of modes under about 100 cm⁻¹ is damped by Grimme's formula. All the methods share these terms.", "rates": "Transition-state theory from the free reactants over each saddle, with Eckart's tunnelling. That is in series with their meeting, as hard spheres 5 Å across, and with the products' parting, by detailed balance with such a meeting (or for a single product, with its falling apart at kT/h). They're forward rates, in the limit of high pressure, with any complex in a steady state. An error of 10 kJ/mol changes one eightfold at 300 °C. The shared entropies' error can be tenfold too, and isn't in the spread."}, "known_errors": ["Against measurements on small molecules, ωB97M-V missed three of our five marks. Its reaction enthalpies are off by 7 kJ/mol on average (8%) in 27 cases with no transition metal, which passed, and by 20 (24%) in 14 with one, which missed. Its 16 rates of abstraction are off threefold on average, which passed. Its 12 other rates are off twentyfold, and their changes between like cases by 106%, which missed. The worst are its only two of transition metals: Ti(NMe2)4 with NH3 is ten million times too slow, for no known reason, and Fe(CO)4 with H2, which changes spin, 20,000 times too fast. Its 20 activation energies are off by 7 kJ/mol (42%), which missed. In that order CCSD(T), which lacks that Ti case, is off by 6%, 16%, elevenfold, eightfold and 21%. Four more cases have no calculated rate. Nearly all the rates are of silanes and germanes, and none is of Mo, W, Ru, Rh or Ir, nor of an exchange between centres, a silylation, an addition to an oxo or a transfer of O.", "In 47 random cases with a rate, most of them small, a separate search from other random starts gave one over ten times higher in 1 (2%), by 300,000 times, and over ten times lower in 2.", "DFT refines only the potential's lowest saddle for a stage, unless that fails. "], "molecules": {"BBr3": {"spin": "singlet", "reacting_bonds": ["B–Br 1.89 Å, order 1.38"], "charges_e": ["B +0.09"], "dipole_D": 0.0, "symmetry_number": 6}, "SiH(CH3)3": {"spin": "singlet", "reacting_bonds": ["Si–H 1.49 Å, order 0.94"], "charges_e": ["Si +0.36"], "dipole_D": 0.64, "symmetry_number": 3}, "BHBr2": {"spin": "singlet", "reacting_bonds": ["B–H 1.19 Å, order 0.99"], "charges_e": ["B +0.12"], "dipole_D": 0.44, "symmetry_number": 2}, "SiBr(CH3)3": {"spin": "singlet", "reacting_bonds": ["Si–Br 2.24 Å, order 1.06"], "charges_e": ["Si +0.37"], "dipole_D": 2.55, "symmetry_number": 3}}, "reaction_enthalpy_at_298_K_kJ_mol": {"ωB97M-V": -50.4, "PW6B95-D3(BJ)": -47.7, "PBE0-D3(BJ)": -47.6, "r²SCAN-D4": -46.5, "CCSD(T)": -47.8, "range": "3.9 kJ/mol, 8% of their mean size", "signs": "agree"}, "of_which_zero_point_kJ_mol": 2.9, "reaction_entropy_at_298_K_J_mol_K": 8.9, "ωB97M-V_reaction_free_energy_at_1_bar_kJ_mol": {"100 °C": -53.8, "200 °C": -54.7, "300 °C": -55.6, "400 °C": -56.6}, "paths": [{"whole_spin": "singlet", "tries": 128, "path": "The lowest found. A lower one may exist.", "stages": [{"imaginary_mode_cm-1": "155i", "enthalpy_over_the_free_reactants_at_298_K_kJ_mol": {"ωB97M-V": 39.7, "PW6B95-D3(BJ)": 38.0, "PBE0-D3(BJ)": 29.6, "r²SCAN-D4": 40.3, "range": "10.7 kJ/mol, 29% of their mean size", "signs": "agree"}, "of_which_zero_point_kJ_mol": 7.6, "entropy_at_298_K_J_mol_K": -163.9, "parting": ["B–Br 2.05 Å, order 0.92", "Si–H 1.81 Å, order 0.33"], "forming": ["B–H 1.23 Å, order 0.62", "Si–Br 2.68 Å, order 0.42"], "charge_on_the_first_reactants_atoms_e": -0.27, "structure_Å": "Br 0.00 0.00 0.00; B 0.61 -0.55 -1.78; Br 0.71 -2.48 -2.13; Br 2.37 0.38 -2.28; C -0.09 2.44 -3.39; H -0.75 2.93 -4.14; H 0.79 3.08 -3.23; H -0.65 2.35 -2.45; Si 0.39 0.78 -4.05; H -0.21 -0.07 -2.56; C -1.01 -0.24 -4.74; H -1.92 -0.14 -4.14; H -1.21 0.08 -5.77; H -0.73 -1.31 -4.76; C 1.72 0.79 -5.35; H 1.26 1.08 -6.30; H 2.15 -0.22 -5.47; H 2.54 1.48 -5.11"}]}], "rates": {"°C": [100, 200, 300, 400], "log10_rate_constant_cm3_per_molecule_and_s": {"ωB97M-V": [-20.6, -19.4, -18.5, -17.9], "PW6B95-D3(BJ)": [-20.4, -19.2, -18.4, -17.8], "PBE0-D3(BJ)": [-19.2, -18.3, -17.6, -17.2], "r²SCAN-D4": [-20.7, -19.4, -18.6, -18.0], "range": [1.5, 1.1, 1.0, 0.8]}, "ωB97M-V_log10_chance_per_collision": [-11.1, -9.9, -9.1, -8.5], "ωB97M-V_limited_at_300_°C_by": "a saddle", "ωB97M-V_tunnelling_factor_at_the_highest_saddle": [1.0, 1.0, 1.0, 1.0]}, "run_times": ["search over shapes, conformers and spins, with the learned potential OrbMol-v2, 4 runs (4 to 14 atoms): 13 to 24 s each on 4 vCPUs (AMD EPYC, Intel Xeon).", "ωB97X-D3(BJ) relaxations and vibrations, and single points in four functionals, in PySCF, 2 runs (4 to 14 atoms): 130 to 256 s each on 8 vCPUs (AMD EPYC).", "ωB97X-D3(BJ) relaxations and vibrations, and single points in four functionals, in PySCF, 2 runs (4 to 14 atoms): 90 to 213 s each on 4 vCPUs (AMD EPYC).", "search for a reaction's path, with the learned potential OrbMol-v2, 2 runs (18 atoms): 413 to 468 s each on 16 vCPUs (AMD EPYC).", "ωB97X-D3(BJ) saddle search and vibrations, and single points in four functionals, in PySCF (18 atoms): 1,162 s on 16 vCPUs (Intel Xeon).", "CCSD(T) in a triple-zeta basis, and MP2 in that and a quadruple-zeta one, in PySCF, 3 runs (4 to 14 atoms): 49 to 525 s each on 8 vCPUs (AMD EPYC, Intel Xeon).", "CCSD(T) in a triple-zeta basis, and MP2 in that and a quadruple-zeta one, in PySCF (14 atoms): 935 s on 16 vCPUs (AMD EPYC)."]}